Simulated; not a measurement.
{"reaction": "WH2Cp2 + Al(CH3)2Cl → WHCp2Cl + AlH(CH3)2", "what": "Exchange of ligands in the gas: H on W changes places with Cl on the Al of Al(CH3)2Cl.", "abbreviations": {"Cp": "cyclopentadienyl, C5H5"}, "about": "One reaction of two uncharged molecules in the gas. The first is a precursor for atomic layer or chemical vapour deposition, a fragment of one or the product of its earlier exchanges, and the other a co-reactant, etchant, by-product or radical that it may meet. Such reactions run where doses overlap, and are only analogues of those on a surface. The reaction was listed by rule, so the same pair may react faster in another way, and its molecules may never have been made. Each is taken as a monomer, though some, such as BH3 and many of Al's, dimerise. Formulas show which atoms are joined, and no multiple bonds.", "method": {"program": "PySCF 2.15.1, in Gaussian basis sets with density fitting. Elements beyond Kr have scalar-relativistic core potentials, and lighter ones no relativity.", "search": "The learned potential OrbMol-v2 searched each molecule's shapes, conformers and spins. It sought the path from random guesses with the bonds half made, and by drawing the free molecules together, and followed each saddle down on both sides. Isomers of one complex are taken to interconvert freely.", "structures": "The lowest few forms of each molecule and the lowest path's saddles were relaxed in ωB97X-D3(BJ), in def2-TZVP with def2-SVP on C and H. So were that path's intermediates, and the reactants' complex and the deepest one where the potential binds them by over 34 kJ/mol, in one whole spin. That functional also gave the harmonic vibrations (by finite differences), the dipoles, the Mayer bond orders and the Hirshfeld charges, whose free atoms are spherical, spin-restricted Hartree–Fock ones.", "energies": "Single points on those structures in def2-TZVPD, with no counterpoise correction. ωB97M-V is the main method, and each molecule has the spin that is lowest in it. Open shells are unrestricted, and so is a singlet saddle, pair's complex or molecule with a partly filled d shell, where ωB97X-D3(BJ) finds that lower. Those states were tested for stability only in that functional, from which the others start. The d⁰ molecules of Cr, Ru and Os were tested too, unless a doubt says otherwise, but are taken as open shells only where all four functionals prefer that by 8 kJ/mol or more, since exact exchange favours it. Other singlet molecules are restricted and untested. r²SCAN has no exact exchange, and usually puts barriers too low. Spin–orbit coupling is left out, but for the levels of free O, OH and halogen atoms, which are from separate first-order PBE0 runs in our DFT code.", "thermal_terms": "Ideal gases at 1 bar, of rigid rotors with unscaled harmonic vibrations, each in one conformer. The entropy of modes under about 100 cm⁻¹ is damped by Grimme's formula. All the methods share these terms.", "rates": "Transition-state theory from the free reactants over each saddle, with Eckart's tunnelling. That is in series with their meeting, as hard spheres 5 Å across, and with the products' parting, by detailed balance with such a meeting (or for a single product, with its falling apart at kT/h). They're forward rates, in the limit of high pressure, with any complex in a steady state. An error of 10 kJ/mol changes one eightfold at 300 °C. The shared entropies' error can be tenfold too, and isn't in the spread."}, "known_errors": ["Against measurements on small molecules, ωB97M-V missed three of our five marks. Its reaction enthalpies are off by 7 kJ/mol on average (8%) in 27 cases with no transition metal, which passed, and by 20 (24%) in 14 with one, which missed. Its 16 rates of abstraction are off threefold on average, which passed. Its 12 other rates are off twentyfold, and their changes between like cases by 106%, which missed. The worst are its only two of transition metals: Ti(NMe2)4 with NH3 is ten million times too slow, for no known reason, and Fe(CO)4 with H2, which changes spin, 20,000 times too fast. Its 20 activation energies are off by 7 kJ/mol (42%), which missed. In that order CCSD(T), which lacks that Ti case, is off by 6%, 16%, elevenfold, eightfold and 21%. Four more cases have no calculated rate. Nearly all the rates are of silanes and germanes, and none is of Mo, W, Ru, Rh or Ir, nor of an exchange between centres, a silylation, an addition to an oxo or a transfer of O.", "In 47 random cases with a rate, most of them small, a separate search from other random starts gave one over ten times higher in 1 (2%), by 300,000 times, and over ten times lower in 2.", "DFT refines only the potential's lowest saddle for a stage, unless that fails. "], "molecules": {"WH2Cp2": {"spin": "singlet", "reacting_bonds": ["W–H 1.70 Å, order 0.90"], "charges_e": ["W +0.17"], "dipole_D": 1.55, "symmetry_number": 2}, "Al(CH3)2Cl": {"spin": "singlet", "reacting_bonds": ["Al–Cl 2.11 Å, order 1.14"], "charges_e": ["Al +0.58"], "dipole_D": 2.18, "symmetry_number": 2}, "WHCp2Cl": {"spin": "singlet", "reacting_bonds": ["W–Cl 2.45 Å, order 0.83"], "charges_e": ["W +0.27"], "dipole_D": 4.78, "symmetry_number": 1}, "AlH(CH3)2": {"spin": "singlet", "reacting_bonds": ["Al–H 1.59 Å, order 0.94"], "charges_e": ["Al +0.55"], "dipole_D": 0.75, "symmetry_number": 2}}, "reaction_enthalpy_at_298_K_kJ_mol": {"ωB97M-V": 106.4, "PW6B95-D3(BJ)": 102.9, "PBE0-D3(BJ)": 107.6, "r²SCAN-D4": 109.2, "range": "6.3 kJ/mol, 6% of their mean size", "signs": "agree"}, "of_which_zero_point_kJ_mol": -3.3, "reaction_entropy_at_298_K_J_mol_K": 1.5, "ωB97M-V_reaction_free_energy_at_1_bar_kJ_mol": {"100 °C": 106.0, "200 °C": 105.9, "300 °C": 105.8, "400 °C": 105.7}, "paths": [{"whole_spin": "singlet", "tries": 208, "path": "The lowest found. A lower one may exist.", "stages": [{"saddle_between": "the reactants' complex and the products' complex, by descents in DFT", "imaginary_mode_cm-1": "394i", "enthalpy_over_the_free_reactants_at_298_K_kJ_mol": {"ωB97M-V": 100.8, "PW6B95-D3(BJ)": 88.6, "PBE0-D3(BJ)": 95.8, "r²SCAN-D4": 95.8, "range": "12.2 kJ/mol, 13% of their mean size", "signs": "agree"}, "of_which_zero_point_kJ_mol": 0.7, "entropy_at_298_K_J_mol_K": -188.2, "parting": ["W–H 2.45 Å, order 0.29", "Al–Cl 2.25 Å, order 0.70"], "forming": ["W–Cl 2.99 Å, order 0.37", "Al–H 1.63 Å, order 0.64"], "other_bonds_between_the_two": ["W–Al 3.56 Å, order 0.18"], "charge_on_the_first_reactants_atoms_e": 0.38, "structure_Å": "W 0.00 0.00 0.00; C 1.90 -1.26 0.18; H 2.49 -1.33 1.09; C 2.13 -0.37 -0.90; H 2.87 0.44 -0.90; C 1.17 -0.59 -1.91; H 1.10 -0.04 -2.85; C 0.29 -1.64 -1.47; H -0.50 -2.09 -2.06; C 0.76 -2.07 -0.18; H 0.38 -2.91 0.39; C -1.41 -1.05 1.34; H -1.35 -2.10 1.59; C -2.15 -0.49 0.24; H -2.75 -1.03 -0.49; C -2.08 0.94 0.37; H -2.54 1.67 -0.30; C -1.30 1.24 1.51; H -0.98 2.24 1.80; C -0.87 0.03 2.12; H -0.26 -0.04 3.02; H 1.57 1.14 1.49; H -0.60 0.74 -1.36; Al 2.05 2.66 1.16; C 1.38 3.98 2.47; H 1.90 3.90 3.43; H 0.30 3.90 2.68; H 1.54 5.01 2.09; C 3.96 2.78 0.66; H 4.19 3.79 0.26; H 4.62 2.63 1.54; H 4.27 2.06 -0.11; Cl 0.81 2.79 -0.71"}], "lowest_complexes_found": [{"what": "the reactants' complex", "enthalpy_over_the_free_reactants_at_298_K_kJ_mol": {"ωB97M-V": -90.2, "PW6B95-D3(BJ)": -96.9, "PBE0-D3(BJ)": -92.2, "r²SCAN-D4": -83.7, "range": "13.2 kJ/mol, 15% of their mean size", "signs": "agree"}, "entropy_at_298_K_J_mol_K": -187.6, "parting": ["W–H 1.70 Å, order 0.73", "Al–Cl 2.20 Å, order 0.99"], "forming": ["W–Cl 4.19 Å, order 0.02", "Al–H 1.93 Å, order 0.17"], "other_bonds_between_the_two": ["W–Al 2.93 Å, order 0.38", "H–Al 2.19 Å, order 0.12"], "charge_on_the_first_reactants_atoms_e": 0.43}]}], "rates": {"°C": [100, 200, 300, 400], "log10_rate_constant_cm3_per_molecule_and_s": {"ωB97M-V": [-30.4, -27.3, -25.3, -23.8], "PW6B95-D3(BJ)": [-28.7, -26.0, -24.1, -22.8], "PBE0-D3(BJ)": [-29.7, -26.8, -24.8, -23.4], "r²SCAN-D4": [-29.7, -26.8, -24.8, -23.4], "range": [1.7, 1.3, 1.2, 1.0]}, "ωB97M-V_log10_chance_per_collision": [-20.8, -17.8, -15.8, -14.3], "ωB97M-V_limited_at_300_°C_by": "a saddle", "ωB97M-V_tunnelling_factor_at_the_highest_saddle": [1.0, 1.0, 1.0, 1.0]}, "run_times": ["search over shapes, conformers and spins, with the learned potential OrbMol-v2, 4 runs (10 to 23 atoms): 15 to 280 s each on 4 vCPUs (AMD EPYC).", "ωB97X-D3(BJ) relaxations and vibrations, and single points in four functionals, in PySCF, 2 runs (23 atoms): 2,770 to 4,897 s each on 8 vCPUs (AMD EPYC, Intel Xeon).", "ωB97X-D3(BJ) relaxations and vibrations, and single points in four functionals, in PySCF, 2 runs (10 atoms): 106 to 141 s each on 4 vCPUs (AMD EPYC).", "search for a reaction's path, with the learned potential OrbMol-v2, 2 runs (33 atoms): 1,637 to 3,729 s each on 16 vCPUs (AMD EPYC).", "ωB97X-D3(BJ) saddle search and vibrations, and single points in four functionals, in PySCF (33 atoms): 11,887 s on 16 vCPUs (AMD EPYC).", "ωB97X-D3(BJ) relaxation of a complex, its vibrations, and single points in four functionals, in PySCF (33 atoms): 7,939 s on 16 vCPUs (Intel Xeon)."]}